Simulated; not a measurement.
{"series": "W clusters on 4H-SiC(0001), with one H on each top Si atom", "what_changes": "the number of atoms", "about": "These values are gathered from the members' own records, and the series may have further members that aren't given here. A pair of members is compared in the methods that have both. The methods disagree on it if two put it in opposite orders, each by more than any stated margin, and it's otherwise too close to tell if one is within that margin. Signs are counted likewise. A percentage is null where the mean size is within the margin. Agreement between methods doesn't show that they're right.", "quantities": [{"quantity": "energy per atom over the bulk metal, in eV", "methods_and_checks": ["Slab DFT in our DFT code, on the lowest flat and heaped clusters that a search with learned potentials and DFT found. Each semilocal method relaxed those, and any hybrid's or VASP's values are single points. A positive binding is a gain. One that breaks or much stretches a bond of the slab counts as reacted, and is used only where no other was found, or where most clusters react. A cluster is heaped if an atom sits on top of others, or stands over 1.2 Å above one and clearly further from the slab, so an upright one counts. Any other is called flat, and can be tilted, puckered or even three-dimensional. Either may be a saddle. This method missed our own marks against measurements. In r²SCAN+rVV10, dimers' binding on metals had a median error of 47% (0.09 eV; always guessing the measured median gives 34%), too strong in 6 of 14, with the right sign in 10 of 11 changes over 0.1 eV. Lone atoms' binding, nearly all on metals, had a median error of 26% (0.53 eV; always guessing the measured median gives 15%), too strong in 21 of 26, with the right sign in 48 of 62 changes over 0.1 eV. Whether the flat cluster of six is the lower gave the observed wetting in 50 of 59 pairs, and wrongly said 'wets' in 9 and 'does not wet' in 0, while guessing that metals alone are wetted gets 50. No nitride, silica or passivated face was among these. The search can miss a form's lowest cluster, and the slab, its mesh or a sheet's cell can be too small. A search of twice the effort from another seed, on 25 random pairs whose surface mostly stays intact, ended over 0.1 eV lower for 8 of 129 structures and as much higher for 1 (by at most 1.2 eV, or 11% of that one's binding against free atoms). It found 6 forms that the first hadn't, and missed 3. With a denser mesh (and a metal one layer thicker) or a wider sheet, the binding per atom of 12 clusters of four against free atoms moved by at most 0.09 eV (2%). Heaped less flat moved by at most 0.11 eV (10% of its mean size), but for one case whose new search missed the lowest heap, by 2.0 eV."], "members": [{"member": "2 atoms", "note": "The surface reacts, and a lower structure may well have been missed.", "r²SCAN+rVV10": 3.97, "PBEsol": 3.64, "rev-vdW-DF2": 3.78}, {"member": "3 atoms", "note": "The surface reacts, and a lower structure may well have been missed.", "r²SCAN+rVV10": 3.52, "PBEsol": 3.24, "rev-vdW-DF2": 3.26}], "agreement": {"margin": 0.04, "all methods": {"on_each_member's_sign": {"agree": 2, "disagree": 0}, "on_each_pair's_order": {"agree": 1, "disagree": 0}}, "PBEsol against r²SCAN+rVV10": {"on_each_member's_sign": {"agree": 2, "disagree": 0}, "on_each_pair's_order": {"agree": 1, "disagree": 0}, "mean_difference": -0.305, "mean_absolute_difference_as_percent_of_the_mean_size": 8.1, "mean_absolute_difference_in_changes_between_members_as_percent_of_their_mean_size": 11.1}, "rev-vdW-DF2 against r²SCAN+rVV10": {"on_each_member's_sign": {"agree": 2, "disagree": 0}, "on_each_pair's_order": {"agree": 1, "disagree": 0}, "mean_difference": -0.225, "mean_absolute_difference_as_percent_of_the_mean_size": 6.0, "mean_absolute_difference_in_changes_between_members_as_percent_of_their_mean_size": 15.6}}}]}